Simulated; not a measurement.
{"formula": "MnNbS5", "space_group": "P2_1/m", "property": "Bader charges", "method": {"name": "r²SCAN+rVV10, with Bader's analysis of the density", "program": "our DFT code", "known_error": "In our tests on over 100 crystals, our DFT code's and VASP's mean charges of an element differed by 0.01 e in the median, and by about 0.3 e at most, in perchlorates, where our DFT code's match a calculation with all the electrons."}, "notes": ["Sites are numbered by element in the order of the structure's list, and are given only where an element's atoms differ by 0.05 e or more.", "A Bader charge is not an oxidation state: in a salt it's usually smaller, and in an alloy it also counts how the atoms share the space.", "Our own script averages the atoms' charges, and gives any maximum of the density on a bond between two like atoms of a non-metal or metalloid to those atoms.", "Electrons between the atoms, as in an electride, count as an atom's unless the density has a maximum there.", "The remaining notes are on the crystal's structure and ground state.", "Without a U, r²SCAN+rVV10 can turn an insulating sulfide or selenide with moments into a metal, as r²SCAN did GaV₄S₈ in our tests, though most such metals had no gap in HSE06 either.", "r²SCAN+rVV10 can give a metal moments that are too large, or that the real one lacks, and can choose the wrong order."], "caution": "The crystal's structure or ground state is in some doubt; see the notes after the results.", "structure": {"cell": {"a": 8.806, "b": 3.365, "c": 9.985, "beta": 114.89}, "sites": [["Mn", "2e", 0.0673, 0.25, 0.3923], ["Nb", "2e", 0.7765, 0.25, 0.8642], ["S", "2e", 0.0118, 0.25, 0.131], ["S", "2e", 0.1325, 0.25, 0.6487], ["S", "2e", 0.3408, 0.25, 1.0154], ["S", "2e", 0.4598, 0.25, 0.2414], ["S", "2e", 0.7369, 0.25, 0.5918]], "relaxed_in": "r²SCAN+rVV10", "starting_structure": "a guess, made by putting other elements into a structure that a learned potential had relaxed, and scaling its cell"}, "values": {"mean_charges_e": {"Mn": 1.33, "Nb": 1.86, "S": -0.64}, "charges_of_unlike_sites_e": {"S1": -0.91, "S2": -0.77, "S3": -0.38, "S4": -0.35, "S5": -0.79}, "mean_basin_volumes_Å3": {"Mn": 9.2, "Nb": 11.7, "S": 22.7}}, "ground_state": {"method": "r²SCAN+rVV10", "program": "our DFT code", "energy_above_hull_meV_per_atom": 5, "magnetic_order": "antiferromagnetic"}, "notes_on_the_results": {"notes": ["The remaining notes are on the crystal's structure and ground state.", "A non-collinear magnetic order, of which none was calculated, is likely to be lower.", "In its magnetic order, a distortion strains the crystal by up to 0.3% and shifts atoms by up to 0.03 Å, which is averaged out in the structure that is given."]}, "run_times": {"this_property": ["Our DFT code, r²SCAN+rVV10 single point with Bader charges (28 atoms, 160 k-points, spin-polarised): 2.2 min on 16 vCPUs (AMD EPYC)."]}}